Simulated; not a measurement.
{"material": "P2₁/c As₂Se₃(010) on F-43m BN(110)", "family": "junctions of semiconductors and insulators", "design": {"substrate": "BN F-43m", "film": "As2Se3", "fit": 1}, "method": "One abrupt interface between two stoichiometric slabs in vacuum, at 0 K, with the film strained to the substrate. Indices are on the axes of each space group's standard setting. Each crystal was relaxed beforehand in r²SCAN+rVV10 in VASP. The learned potential PET-MAD ranked its faces and endings, and with D3 chose the arrangement, and but for magnetic metals and some other magnets set the film's thinning and inner displacements and each slab's far face, which DFT holds as they are. r²SCAN+rVV10 in our DFT code (PAW, 480 eV, dipole correction) relaxed up to 6 Å on each side of the interface, and the same atoms of each slab alone, for up to three pairs of endings. The values are those of the pair with the highest work of separation less the cost of its two cuts, which is the potential's less what the bare slabs gain in DFT. Band edges are those of the unstrained bulk crystals in HSE06, plus any spin–orbit shift from r²SCAN in VASP, lined up by the atoms' potentials in each slab's middle, and followed to the interface along any field there.", "check_against_measurements": {"summary": "The valence offsets were compared with published measurements on 103 pairs, whatever face was measured, and the conduction offsets on 40, many of them derived from measured gaps. They were 0.91 and 0.93 eV off (root mean square). Half of the valence offsets were within 0.38 eV, but 19 missed by over 1 eV, and the worst by 3.9 eV. Sorted afterwards, those with a face that is said to be made neutral by a partly filled plane, or with a warning of a field, did no better than predicting no change, and those with a gap of over 6 eV were about 1.2 eV off. The work and the dipole are unchecked. About a fifth of the library was added after this comparison: most of its magnets, ordered alloys and semimetals, every crystal of over 24 atoms, and those with Pr, Nd or a noble gas.", "properties": {"valence offset": {"bar": "missed, with a mean error in a change of 0.92 eV, against a bar of 0.35 and 1.76 for predicting no change", "least_change_taken_as_resolved": "0.95 eV"}, "conduction offset": {"bar": "missed, with a mean error in a change of 0.70 eV, against a bar of 0.35 and 1.42 for predicting no change", "least_change_taken_as_resolved": "0.95 eV"}}}, "known_limit": "Our DFT code often warns that a k-mesh, which is shifted off Γ, lacks the crystal's symmetry. For 107 bulk crystals with that warning, the HSE06 gaps were within 0.1 eV of VASP's. Its effect on the slabs is untested.", "warnings": ["Nothing tests how far the two crystals would react in time, or whether this interface could be grown. Other faces, endings or oxygen contents can give very different values."], "substrate": {"formula": "BN", "space_group": "F-43m", "lattice_lengths_A": [3.611, 3.611, 3.611], "face": "(110)", "cells_in_the_ending": 1, "outer_planes_before_relaxing": "BN, BN at 1.3 Å, BN at 2.6 Å", "on_the_relaxed_bare_face": "each element's outermost atom lies at a depth of 0.0 Å for N and 0.2 Å for B", "hse06_gap_eV": 5.79, "r2scan_rvv10_gap_without_spin_orbit_coupling_eV": 4.96, "spin_orbit_coupling_included": false, "bare_ionisation_energy_eV": 7.99, "bare_electron_affinity_eV": 2.2}, "film": {"formula": "As2Se3", "space_group": "P2_1/c", "lattice_lengths_A": [4.306, 9.982, 12.828], "face": "(010)", "cells_in_the_ending": 1, "outer_planes_before_relaxing": "Se₂, As₂Se at 1.0 Å, As₂Se at 2.2 Å, Se₂ at 3.0 Å", "on_the_relaxed_bare_face": "each element's outermost atom lies at a depth of 0.0 Å for Se and 0.8 Å for As", "note": "The lattice lengths are the unstrained crystal's, and the bare levels the strained film's.", "hse06_gap_eV": 1.96, "r2scan_rvv10_gap_without_spin_orbit_coupling_eV": 1.47, "spin_orbit_coupling_included": true, "bare_ionisation_energy_eV": 5.73, "bare_electron_affinity_eV": 3.77}, "fit": "1 cell of As₂Se₃(010) on 6 of BN(110), with [100] along [1-1-2], in 55.3 Å² and 182 atoms; the film is strained by +3.5% and +2.4% in the plane and −1.2% along its normal", "values": {"valence_offset_eV": 2.0, "conduction_offset_eV": -1.83, "work_of_separation_J_per_m2": 0.35, "shortest_distance_across_A": 2.91, "interface_dipole_eV": -0.26, "alignment": "straddling (type I), with the lower conduction edge in As₂Se₃ and the higher valence edge in As₂Se₃"}, "standard_errors": {}, "definitions": {"valence_offset_eV": "The film's valence edge less the substrate's.", "conduction_offset_eV": "The film's conduction edge less the substrate's.", "work_of_separation_J_per_m2": "The energy to part the interface into two relaxed slabs, with the film still strained.", "shortest_distance_across_A": "The shortest distance between an atom of the substrate and one of the film.", "interface_dipole_eV": "How far joining raises the film's levels against the substrate's, from where a common vacuum level puts them."}, "search": ["the learned potential PET-MAD, with D3's dispersion, relaxed 32 placings, and has a work of separation of 0.32 J/m² for this one", "BN ends, before relaxing and in one cell of its face, in BN, BN at 1.3 Å, BN at 2.6 Å", "As₂Se₃ ends, before relaxing and in one cell of its face, in Se₂, As₂Se at 1.0 Å, As₂Se at 2.2 Å, Se₂ at 3.0 Å"], "other_endings": [], "bonding": "shortest distance across 2.91 Å (Se–B, the film's atom first); contacts within 1.17 times their covalent radii and 0.7 Å of both atoms' shortest: none", "structure": {"cell_A": [[2.553, 3.611, 0.0], [-10.212, 7.221, 0.0], [0.0, 0.0, 51.2]], "symbols": "B N B N B N B N B N B N B N B N B N B N B N B N B N B N B N B N B N B N B N B N B N B N B N B N B N B N B N B N B N B N B N B N B N B N B N B N B N B N B N B N B N B N B N B N B N B N B N B N B N B N B N B N B N B N B N B N B N B N B N B N B N B N B N B N B N B N Se Se As As Se Se As As Se Se Se Se As As Se Se As As Se Se Se Se As As Se Se As As Se Se Se Se As As Se Se As As Se Se Se Se As As Se Se As As Se Se", "substrate_atoms": 132, "positions_from_the_learned_potential_A": [[-7.66, 10.64, 6.84], [-8.94, 6.38, 6.62], [-6.38, 9.02, 7.84], [-7.66, 8.14, 7.86], [-7.66, 7.22, 9.18], [-6.38, 9.93, 9.17], [-6.38, 9.03, 10.44], [-7.66, 8.12, 10.44], [-7.66, 10.83, 11.71], [-6.38, 9.93, 11.71], [-6.38, 9.03, 12.99], [-7.66, 8.12, 12.99], [-7.66, 7.22, 14.27], [-8.94, 6.32, 14.27], [-6.38, 9.03, 15.54], [-7.66, 8.12, 15.54], [-7.66, 7.22, 16.79], [-8.93, 6.32, 16.82], [-6.38, 9.02, 18.13], [-7.66, 8.15, 18.12], [-7.66, 7.04, 19.14], [-8.93, 6.38, 19.37], [-5.11, 7.03, 6.84], [-3.83, 6.38, 6.62], [-3.83, 5.41, 7.84], [-5.11, 4.53, 7.86], [-2.55, 7.22, 9.18], [-3.83, 6.32, 9.17], [-3.83, 5.42, 10.44], [-5.11, 4.51, 10.44], [-5.11, 7.22, 11.71], [-3.83, 6.32, 11.71], [-3.83, 5.42, 12.99], [-5.11, 4.51, 12.99], [-5.11, 3.61, 14.27], [-3.83, 6.32, 14.27], [-3.83, 5.42, 15.54], [-5.11, 4.51, 15.54], [-2.55, 7.22, 16.79], [-3.83, 6.32, 16.81], [-3.83, 5.41, 18.12], [-5.11, 4.54, 18.12], [-2.55, 7.03, 19.14], [-3.83, 6.37, 19.35], [-7.66, 7.03, 6.84], [-6.38, 6.38, 6.62], [-6.38, 5.41, 7.84], [-5.11, 8.14, 7.86], [-5.11, 7.22, 9.18], [-6.38, 6.32, 9.17], [-6.38, 5.42, 10.44], [-5.11, 8.12, 10.44], [-7.66, 7.22, 11.71], [-6.38, 6.32, 11.71], [-6.38, 5.42, 12.99], [-5.11, 8.12, 12.99], [-5.11, 7.22, 14.27], [-6.38, 6.32, 14.27], [-6.38, 5.42, 15.54], [-5.11, 8.12, 15.54], [-5.11, 7.22, 16.79], [-6.38, 6.32, 16.81], [-6.38, 5.41, 18.12], [-5.11, 8.15, 18.12], [-5.1, 7.04, 19.16], [-6.39, 6.38, 19.35], [-2.55, 7.03, 6.84], [-3.83, 2.76, 6.62], [-1.28, 5.41, 7.84], [-2.55, 4.53, 7.86], [-2.55, 3.61, 9.18], [-1.28, 6.32, 9.17], [-1.28, 5.42, 10.44], [-2.55, 4.51, 10.44], [-2.55, 7.22, 11.71], [-1.28, 6.32, 11.71], [-1.28, 5.42, 12.99], [-2.55, 4.51, 12.99], [-2.55, 3.61, 14.27], [-3.83, 2.71, 14.27], [-1.28, 5.42, 15.54], [-2.55, 4.51, 15.54], [-2.55, 3.61, 16.79], [-1.28, 6.32, 16.81], [-1.28, 5.41, 18.13], [-2.55, 4.53, 18.12], [-2.55, 3.43, 19.14], [-3.83, 2.77, 19.35], [-0.0, 3.42, 6.84], [1.28, 2.76, 6.62], [-8.94, 9.02, 7.84], [-0.0, 0.92, 7.86], [-7.66, 10.83, 9.18], [1.28, 2.71, 9.17], [1.28, 1.81, 10.44], [0.0, 0.9, 10.44], [0.0, 3.61, 11.71], [1.28, 2.71, 11.71], [1.28, 1.81, 12.99], [0.0, 0.9, 12.99], [2.55, 3.61, 14.27], [1.28, 2.71, 14.27], [1.28, 1.81, 15.54], [0.0, 0.9, 15.54], [-7.66, 10.83, 16.79], [1.28, 2.71, 16.82], [1.28, 1.81, 18.13], [0.0, 0.93, 18.12], [-7.66, 10.65, 19.14], [1.28, 2.77, 19.36], [-2.55, 3.42, 6.84], [-1.28, 2.76, 6.62], [-1.28, 1.8, 7.84], [-0.0, 4.53, 7.86], [0.0, 3.61, 9.18], [-1.28, 2.71, 9.17], [-1.28, 1.81, 10.44], [0.0, 4.51, 10.44], [-2.55, 3.61, 11.71], [-1.28, 2.71, 11.71], [-1.28, 1.81, 12.99], [0.0, 4.51, 12.99], [0.0, 3.61, 14.27], [-1.28, 2.71, 14.27], [-1.28, 1.81, 15.54], [0.0, 4.51, 15.54], [0.0, 3.61, 16.79], [-1.28, 2.71, 16.81], [-1.28, 1.8, 18.13], [0.0, 4.54, 18.12], [0.0, 3.43, 19.15], [-1.28, 2.77, 19.36], [-0.76, 2.67, 44.58], [-6.35, 6.65, 44.47], [-1.2, 4.92, 43.75], [-4.07, 6.98, 43.64], [-7.23, 10.24, 43.57], [-3.42, 4.82, 42.66], [-0.23, 1.54, 42.53], [-7.62, 6.75, 42.44], [0.05, 4.81, 41.71], [-4.58, 8.1, 41.57], [-7.64, 9.95, 39.69], [-2.08, 6.02, 39.43], [-7.17, 7.7, 38.82], [-4.34, 5.67, 38.63], [-1.18, 2.4, 38.61], [-5.01, 7.82, 37.63], [2.04, 3.86, 37.61], [-0.78, 5.9, 37.41], [-8.46, 7.81, 36.8], [-3.81, 4.54, 36.55], [-0.74, 2.57, 34.74], [-6.3, 6.52, 34.49], [-1.21, 4.82, 33.88], [-4.04, 6.86, 33.68], [-7.19, 10.12, 33.67], [-3.36, 4.71, 32.68], [-0.2, 1.44, 32.66], [-7.6, 6.63, 32.46], [0.1, 4.72, 31.86], [-4.58, 7.99, 31.61], [-7.64, 9.95, 29.82], [-2.08, 6.02, 29.57], [-7.17, 7.7, 28.96], [-4.34, 5.67, 28.77], [-1.18, 2.4, 28.75], [-5.01, 7.82, 27.76], [2.04, 3.86, 27.74], [-0.78, 5.9, 27.55], [-8.46, 7.81, 26.94], [-3.81, 4.54, 26.69], [-0.69, 2.68, 24.81], [-6.3, 6.68, 24.66], [-1.2, 4.94, 24.01], [-4.01, 6.98, 23.91], [-7.2, 10.27, 23.6], [-3.35, 4.86, 22.83], [-0.2, 1.62, 22.69], [-7.51, 6.78, 22.58], [0.06, 4.94, 21.96], [-4.43, 8.14, 21.84]], "relaxed_positions_A": [[-7.66, 10.64, 6.84], [-8.94, 6.38, 6.62], [-6.38, 9.02, 7.84], [-7.66, 8.14, 7.86], [-7.66, 7.22, 9.18], [-6.38, 9.93, 9.17], [-6.38, 9.03, 10.44], [-7.66, 8.12, 10.44], [-7.66, 10.83, 11.71], [-6.38, 9.93, 11.71], [-6.38, 9.03, 12.99], [-7.66, 8.12, 12.99], [-7.66, 7.22, 14.27], [-8.94, 6.32, 14.27], [-6.38, 9.03, 15.54], [-7.66, 8.12, 15.54], [-7.66, 7.21, 16.8], [-8.94, 6.32, 16.82], [-6.38, 9.02, 18.15], [-7.66, 8.14, 18.12], [-7.66, 7.05, 19.15], [-8.94, 6.38, 19.37], [-5.11, 7.03, 6.84], [-3.83, 6.38, 6.62], [-3.83, 5.41, 7.84], [-5.11, 4.53, 7.86], [-2.55, 7.22, 9.18], [-3.83, 6.32, 9.17], [-3.83, 5.42, 10.44], [-5.11, 4.51, 10.44], [-5.11, 7.22, 11.71], [-3.83, 6.32, 11.71], [-3.83, 5.42, 12.99], [-5.11, 4.51, 12.99], [-5.11, 3.61, 14.27], [-3.83, 6.32, 14.27], [-3.83, 5.42, 15.54], [-5.11, 4.51, 15.54], [-2.56, 7.21, 16.8], [-3.83, 6.31, 16.81], [-3.83, 5.4, 18.14], [-5.11, 4.53, 18.12], [-2.56, 7.03, 19.15], [-3.83, 6.36, 19.35], [-7.66, 7.03, 6.84], [-6.38, 6.38, 6.62], [-6.38, 5.41, 7.84], [-5.11, 8.14, 7.86], [-5.11, 7.22, 9.18], [-6.38, 6.32, 9.17], [-6.38, 5.42, 10.44], [-5.11, 8.12, 10.44], [-7.66, 7.22, 11.71], [-6.38, 6.32, 11.71], [-6.38, 5.42, 12.99], [-5.11, 8.12, 12.99], [-5.11, 7.22, 14.27], [-6.38, 6.32, 14.27], [-6.38, 5.42, 15.54], [-5.11, 8.12, 15.54], [-5.1, 7.22, 16.81], [-6.38, 6.32, 16.81], [-6.38, 5.41, 18.15], [-5.11, 8.14, 18.13], [-5.1, 7.05, 19.19], [-6.39, 6.38, 19.36], [-2.55, 7.03, 6.84], [-3.83, 2.76, 6.62], [-1.28, 5.41, 7.84], [-2.55, 4.53, 7.86], [-2.55, 3.61, 9.18], [-1.28, 6.32, 9.17], [-1.28, 5.42, 10.44], [-2.55, 4.51, 10.44], [-2.55, 7.22, 11.71], [-1.28, 6.32, 11.71], [-1.28, 5.42, 12.99], [-2.55, 4.51, 12.99], [-2.55, 3.61, 14.27], [-3.83, 2.71, 14.27], [-1.28, 5.42, 15.54], [-2.55, 4.51, 15.54], [-2.55, 3.6, 16.8], [-1.28, 6.31, 16.81], [-1.28, 5.4, 18.15], [-2.55, 4.53, 18.12], [-2.56, 3.43, 19.15], [-3.83, 2.76, 19.36], [-0.0, 3.42, 6.84], [1.28, 2.76, 6.62], [-8.94, 9.02, 7.84], [-0.0, 0.92, 7.86], [-7.66, 10.83, 9.18], [1.28, 2.71, 9.17], [1.28, 1.81, 10.44], [0.0, 0.9, 10.44], [0.0, 3.61, 11.71], [1.28, 2.71, 11.71], [1.28, 1.81, 12.99], [0.0, 0.9, 12.99], [2.55, 3.61, 14.27], [1.28, 2.71, 14.27], [1.28, 1.81, 15.54], [0.0, 0.9, 15.54], [-7.66, 10.83, 16.81], [1.28, 2.7, 16.82], [1.27, 1.8, 18.15], [-0.0, 0.92, 18.13], [-7.66, 10.65, 19.16], [1.28, 2.76, 19.37], [-2.55, 3.42, 6.84], [-1.28, 2.76, 6.62], [-1.28, 1.8, 7.84], [-0.0, 4.53, 7.86], [0.0, 3.61, 9.18], [-1.28, 2.71, 9.17], [-1.28, 1.81, 10.44], [0.0, 4.51, 10.44], [-2.55, 3.61, 11.71], [-1.28, 2.71, 11.71], [-1.28, 1.81, 12.99], [0.0, 4.51, 12.99], [0.0, 3.61, 14.27], [-1.28, 2.71, 14.27], [-1.28, 1.81, 15.54], [0.0, 4.51, 15.54], [0.0, 3.61, 16.81], [-1.27, 2.7, 16.82], [-1.28, 1.8, 18.15], [0.0, 4.53, 18.13], [0.0, 3.44, 19.18], [-1.28, 2.76, 19.37], [-0.74, 2.81, 44.52], [-6.33, 6.79, 44.41], [-1.19, 5.06, 43.69], [-4.06, 7.12, 43.58], [-7.21, 10.38, 43.51], [-3.41, 4.96, 42.6], [-0.21, 1.69, 42.46], [-7.6, 6.89, 42.37], [0.07, 4.96, 41.65], [-4.57, 8.24, 41.51], [-7.63, 10.1, 39.62], [-2.07, 6.16, 39.37], [-7.15, 7.85, 38.76], [-4.32, 5.82, 38.57], [-1.16, 2.55, 38.55], [-5.0, 7.97, 37.56], [2.06, 4.01, 37.54], [-0.76, 6.04, 37.35], [-8.45, 7.95, 36.74], [-3.79, 4.69, 36.49], [-0.72, 2.71, 34.68], [-6.29, 6.67, 34.43], [-1.2, 4.96, 33.82], [-4.03, 7.01, 33.62], [-7.18, 10.26, 33.61], [-3.35, 4.85, 32.62], [-0.18, 1.59, 32.6], [-7.58, 6.77, 32.4], [0.11, 4.86, 31.8], [-4.56, 8.13, 31.54], [-7.63, 10.1, 29.76], [-2.07, 6.16, 29.51], [-7.15, 7.85, 28.9], [-4.32, 5.82, 28.7], [-1.16, 2.55, 28.69], [-5.0, 7.97, 27.7], [2.06, 4.01, 27.68], [-0.76, 6.04, 27.49], [-8.45, 7.95, 26.87], [-3.79, 4.69, 26.63], [-0.59, 2.68, 24.77], [-6.27, 6.71, 24.6], [-1.16, 4.93, 23.99], [-3.98, 6.98, 23.86], [-7.14, 10.26, 23.6], [-3.31, 4.84, 22.81], [-0.16, 1.59, 22.65], [-7.48, 6.77, 22.52], [0.08, 4.99, 21.94], [-4.35, 8.15, 21.78]], "largest_force_eV_per_A": 0.146}, "run_times": ["structure search with the learned potential PET-MAD and D3 (182 atoms): 540 s on 16 vCPUs (AMD EPYC).", "r²SCAN+rVV10 potentials and edges of a bulk crystal in our DFT code, 2 runs (2 to 20 atoms): 5 to 7 s each on 16 vCPUs (AMD EPYC).", "HSE06 band edges of a bulk crystal in our DFT code, 2 runs (2 to 20 atoms): 6 to 35 s each on 16 vCPUs (AMD EPYC).", "r²SCAN+rVV10 relaxation of a slab in our DFT code, 3 runs (50 to 182 atoms): 64 to 641 s each on 16 vCPUs (AMD EPYC).", "r²SCAN+rVV10 single point of a slab in our DFT code, 3 runs (50 to 182 atoms): 34 to 364 s each on 16 vCPUs (AMD EPYC, Intel Xeon)."]}